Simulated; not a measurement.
{"material": "Fm-3m Co(111) on Fm-3m BaF₂(111)", "family": "metals on semiconductors and insulators", "design": {"substrate": "BaF2", "film": "Co Fm-3m", "fit": 1}, "method": "One abrupt interface between two stoichiometric slabs in vacuum, at 0 K, with the film strained to the substrate. Indices are on the axes of each space group's standard setting. Each crystal was relaxed beforehand in r²SCAN+rVV10 in VASP. The learned potential PET-MAD ranked its faces and endings, and with D3 chose the arrangement, and but for magnetic metals and some other magnets set the film's thinning and inner displacements and each slab's far face, which DFT holds as they are. r²SCAN+rVV10 in our DFT code (PAW, 480 eV, dipole correction) relaxed up to 6 Å on each side of the interface, and the same atoms of each slab alone, for up to three pairs of endings. The values are those of the pair with the highest work of separation less the cost of its two cuts, which is the potential's less what the bare slabs gain in DFT. Band edges are those of the unstrained bulk crystals in HSE06, plus any spin–orbit shift from r²SCAN in VASP, lined up by the atoms' potentials in each slab's middle, and followed to the interface along any field there.", "check_against_measurements": {"summary": "The barriers were compared with published measurements on 249 pairs, whatever face was measured and with a pair's two barriers related by its measured gap, and were 0.45 eV off for electrons and 0.53 for holes (root mean square), with the largest misses on wide gaps. Their differences between two substrates under one metal beat predicting none, though for electrons only narrowly without the gaps of over 5 eV, but those between two metals on one substrate didn't: they were 0.44 eV off against 0.38, though 70% of those measured at 0.2 eV or more had the right sign. The works were compared with those of 62 pairs, mostly from liquid drops on ceramics or glass and then raised by 28% (the median by which the solid metals' calculated surface energies exceed their liquids' measured surface tensions), and were 0.76 J/m² too high on average, most of all on nitrides, SiC and diamond, and their differences were worse than predicting none (1.04 against 0.54 J/m²). The dipole is unchecked. Where two metals' barriers were calculated to differ by 0.65 eV or more, the measured difference was typically a third of that, so a ranking of metals is the calculation's, and may not hold in real contacts. The 25 electron barriers that were calculated at 0.6 eV or less, with 1.5 eV or more for holes, were 0.5 eV too low on average. About a fifth of the library was added after this comparison: most of its magnets, ordered alloys and semimetals, every crystal of over 24 atoms, and those with Pr, Nd or a noble gas. Eleven electron barriers with those metals, seven of them Cr's, were then 0.77 eV off, or 0.43 without Cr on BN, which was 2.2 eV too low. Three more were stopped unfinished.", "properties": {"electron barrier": {"bar": "missed, with an error in a change of substrate of 0.63 eV, against a bar of 0.40 and 1.31 for predicting no change", "least_change_taken_as_resolved": "0.65 eV"}, "hole barrier": {"bar": "missed, with an error in a change of substrate of 0.80 eV, against a bar of 0.40 and 1.71 for predicting no change", "least_change_taken_as_resolved": "0.8 eV"}}, "failed": {"a barrier's change between two metals on one substrate": "an error of 0.44 eV, against a bar of 0.40 and 0.38 for predicting no change", "work of separation": "an error in a change of 1.04 J/m², against a bar of 0.45 and 0.54 for predicting no change"}}, "known_limit": "Against measurements of liquid metals on crystals with a gap, this method's works of separation did worse than predicting no change. They are those of ideal, clean faces, and can be many times the measured ones, above all on diamond, SiC and nitrides. Our DFT code often warns that a k-mesh, which is shifted off Γ, lacks the crystal's symmetry. For 107 bulk crystals with that warning, the HSE06 gaps were within 0.1 eV of VASP's. Its effect on the slabs is untested.", "warnings": ["Nothing tests how far the two crystals would react in time, or whether this interface could be grown. Other faces, endings or oxygen contents can give very different values."], "substrate": {"formula": "BaF2", "space_group": "Fm-3m", "lattice_lengths_A": [6.155, 6.155, 6.155], "face": "(111)", "cells_in_the_ending": 1, "outer_planes_before_relaxing": "F, Ba at 0.9 Å, F at 1.8 Å", "on_the_relaxed_bare_face": "each element's outermost atom lies at a depth of 0.0 Å for F and 0.8 Å for Ba", "hse06_gap_eV": 8.84, "r2scan_rvv10_gap_without_spin_orbit_coupling_eV": 7.31, "spin_orbit_coupling_included": true, "bare_ionisation_energy_eV": 8.93, "bare_electron_affinity_eV": 0.1}, "film": {"formula": "Co", "space_group": "Fm-3m", "lattice_lengths_A": [3.502, 3.502, 3.502], "face": "(111)", "cells_in_the_ending": 1, "outer_planes_before_relaxing": "Co, Co at 2.0 Å", "note": "The lattice lengths are the unstrained crystal's, and the bare levels the strained film's.", "bare_work_function_eV": 5.12}, "fit": "3 cells of Co(111) on 1 of BaF₂(111), with [11-2] along [10-1], in 16.4 Å² and 36 atoms; the film is strained by +1.5% and +1.5% in the plane and −1.6% along its normal", "values": {"electron_barrier_eV": 3.01, "hole_barrier_eV": 5.83, "work_of_separation_J_per_m2": 0.64, "shortest_distance_across_A": 2.14, "interface_dipole_eV": 2.01}, "standard_errors": {}, "definitions": {"electron_barrier_eV": "The substrate's conduction edge less the Fermi level.", "hole_barrier_eV": "The Fermi level less the substrate's valence edge.", "work_of_separation_J_per_m2": "The energy to part the interface into two relaxed slabs, with the film still strained.", "shortest_distance_across_A": "The shortest distance between an atom of the substrate and one of the film.", "interface_dipole_eV": "How far joining raises the film's levels against the substrate's, from where a common vacuum level puts them."}, "search": ["the learned potential PET-MAD, with D3's dispersion, relaxed 32 placings, and has a work of separation of 0.79 J/m² for this one", "BaF₂ ends, before relaxing and in one cell of its face, in F, Ba at 0.9 Å, F at 1.8 Å", "the potential has no spin, and was given Ni in place of Co", "in the search, ferromagnetic Co kept its bulk's structure throughout"], "other_endings": [], "bonding": "shortest distance across 2.14 Å (Co–F, the film's atom first); contacts within 1.17 times their covalent radii and 0.7 Å of both atoms' shortest: Co–F 6.1 per nm² at 2.14 Å, Co–Ba 6.1 per nm² at 3.21 Å", "structure": {"cell_A": [[4.352, 0.0, 0.0], [-2.176, 3.769, 0.0], [0.0, 0.0, 44.8]], "symbols": "F Ba F F Ba F F Ba F F Ba F F Ba F F Ba F Co Co Co Co Co Co Co Co Co Co Co Co Co Co Co Co Co Co", "substrate_atoms": 18, "positions_from_the_learned_potential_A": [[2.18, 3.77, 6.63], [2.17, 1.25, 7.45], [-0.0, 2.51, 8.36], [2.18, 1.26, 10.1], [-0.0, 2.51, 11.01], [0.0, 0.0, 11.91], [0.0, 2.51, 13.68], [0.0, 0.0, 14.57], [2.18, 1.26, 15.46], [0.0, 0.0, 17.24], [2.18, 1.26, 18.13], [0.0, 2.51, 19.02], [2.18, 1.26, 20.79], [0.0, 2.51, 21.66], [0.0, 0.0, 22.6], [0.0, 2.53, 24.38], [0.0, 0.02, 25.23], [2.18, 1.27, 26.17], [0.72, 1.26, 38.17], [1.45, 0.01, 36.18], [2.18, 1.26, 34.19], [0.72, 1.26, 32.2], [1.45, 0.01, 30.21], [2.18, 1.26, 28.23], [-1.45, 2.52, 38.17], [-0.73, 1.26, 36.18], [-0.0, 2.52, 34.19], [-1.45, 2.52, 32.2], [-0.73, 1.26, 30.21], [-0.0, 2.52, 28.23], [2.9, 0.01, 38.17], [1.45, 2.52, 36.18], [-0.0, 0.01, 34.19], [2.9, 0.01, 32.2], [1.45, 2.52, 30.21], [-0.0, 0.01, 28.23]], "relaxed_positions_A": [[2.18, 3.77, 6.63], [2.17, 1.25, 7.45], [-0.0, 2.51, 8.36], [2.18, 1.26, 10.1], [-0.0, 2.51, 11.01], [0.0, 0.0, 11.91], [0.0, 2.51, 13.68], [0.0, 0.0, 14.57], [2.18, 1.26, 15.46], [0.0, 0.0, 17.24], [2.18, 1.26, 18.13], [0.0, 2.51, 19.02], [2.18, 1.26, 20.79], [0.0, 2.52, 21.67], [0.0, 0.0, 22.55], [0.0, 2.52, 24.31], [0.0, 0.01, 25.19], [2.18, 1.27, 26.01], [0.73, 1.27, 38.24], [1.46, 0.02, 36.25], [2.18, 1.27, 34.26], [0.73, 1.27, 32.26], [1.47, 0.01, 30.24], [2.17, 1.26, 28.15], [-1.44, 2.53, 38.24], [-0.72, 1.27, 36.25], [0.01, 2.53, 34.26], [-1.44, 2.53, 32.26], [-0.75, 1.26, 30.24], [-0.0, 2.51, 28.35], [2.91, 0.02, 38.24], [1.46, 2.53, 36.25], [0.01, 0.02, 34.26], [2.91, 0.01, 32.26], [1.45, 2.49, 30.24], [-0.01, 0.0, 28.4]], "largest_force_eV_per_A": 0.072}, "run_times": ["structure search with the learned potential PET-MAD and D3 (36 atoms): 59 s on 16 vCPUs (AMD EPYC).", "r²SCAN+rVV10 potentials and edges of a bulk crystal in our DFT code (3 atoms): 10 s on 16 vCPUs (AMD EPYC).", "HSE06 band edges of a bulk crystal in our DFT code (3 atoms): 6 s on 16 vCPUs (AMD EPYC).", "r²SCAN+rVV10 relaxation of a slab in our DFT code, 3 runs (18 to 36 atoms): 15 to 361 s each on 16 vCPUs (AMD EPYC).", "r²SCAN+rVV10 single point of a slab in our DFT code, 3 runs (18 to 36 atoms): 37 to 264 s each on 16 vCPUs (AMD EPYC)."]}